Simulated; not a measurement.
{"film": "amorphous InGaZnO₄ of low density (5.53 g/cm³)", "defect": "one added F", "series": "Added F atoms in amorphous InGaZnO₄ of low density (5.53 g/cm³), from site to site", "method": "Plane-wave PAW DFT in our DFT code, at the one k-point (¼, ¼, ¼) and at the film's own fixed lattice. r²SCAN found the structures, with the middle of a smooth cutoff at 330 eV in the searches and then at 540 eV. HSE06, DD-PBE0 and HISS are single points at those structures, at 510 eV. DD-PBE0 has 1/ε∞ = 0.292 of exact exchange, by the film's calculated ε∞, and HISS is a double range-separated hybrid. An even number of electrons was relaxed without spin, and then tested for a lower magnetic state in r²SCAN, but not in the hybrids. \"HSE06, relaxed\" is no single point, but has each structure converged again in HSE06. At each charge DFT relaxed starting structures about the site. Where a first round of those gave a form of the wanted sort, with an even number of electrons, a learned potential proposed more. The lowest form of that sort was taken, which needn't be the lowest in the cell. Where hops were searched, it then settled, step by step, into any lower minimum that it reaches with its charge kept, either over less than 0.2 eV or, if that minimum is no hop away, by a way no higher than its lowest hop. The film wasn't annealed about it. Only the ion F⁻ was searched, between the film's atoms or in the place of an O that it pushes out. The first starts lay within about 3.5 Å of the chosen O, and were followed wherever they relaxed to. A hop moves the defect by over 1.5 Å, or changes which anions are bonded to each other. It keeps its charge all the way, and in r²SCAN has a barrier back of at least 0.15 eV. Ways on which the charge leaves for a band weren't aimed at, and don't count. A move of under 2.5 Å counts only if the ion both loses a metal and gains one. Changing places with an O was hardly searched. A hop may only cross the void that it's in, and leaving that can take several times as much, so the lowest doesn't show how mobile it is. A hop's barrier is r²SCAN's highest saddle over the start, with no zero-point energy or correction for images. Where it has several, those within 0.1 eV of that one were tested too, and some lower ones, as where its prefactor is large. Its rate adds the waiting time over any of them that lengthens the wait by a quarter or more in some method. An untested one may still be the slowest. A rate is along that one way, and counts no time in any minimum but the start. A hop's end may fall further. A single hop may be undone, so these aren't the activation energies of diffusion. Climbing-image nudged elastic bands (NEBs) ran towards the likeliest neighbouring minima. A saddle was sought at each hump, and any that converged was relaxed down both sides, until saddles, or NEBs with no hump, joined the two ends, or a few rounds had run. The lowest hops found are given, with each sort of end in turn. Rates are from harmonic transition-state theory with quantum modes and no thermal expansion, times Skodje and Truhlar's tunnelling factor for a parabolic barrier. A prefactor is one saddle's rate divided by exp(−barrier/kT), so it includes the zero-point energy, which the barrier leaves out. Every method's rate has r²SCAN's prefactor, in which any other mode within 15 cm⁻¹ of zero counts as 15. The modes are the whole cell's, at the lower cutoff. Structures and charges are r²SCAN's. A way that was still unjoined after a few rounds of NEBs was dropped, unless those put it under every joined hop, in which case more were run. In, Ga and Zn count as bonded to O, F or N within 2.65, 2.35 and 2.5 Å, and to Cl within 0.35 more. Two anions are bonded within 2.1 Å, or 2.3 with Cl. A metal's count of O leaves out an added O₂. Its bond to O is broken or made if it passes that length by 0.15 Å on both sides.", "film's_making": "The film is modelled by 8 cubic, periodic and stoichiometric cells of 168 atoms, with no surface and no hydrogen of their own. A learned potential cooled each from a melt, at 10 K/ps from 1,900 to 700 K, in a swollen box that it then released, which left it less dense, with wider voids. r²SCAN relaxed the cells to zero pressure, though a cube keeps a shear stress of about 1 GPa, and aged them: it put a vacancy (neutral, and +2) or a proton at each O, or a hydride beside each metal atom, relaxed, undid that and relaxed again, and kept any form that was over 0.04 eV lower with no O–O or metal–metal bond. A wider search can still find lower ones. A sputtered or ALD film isn't made so, and its structure may differ.", "known_errors": "At 14 sites of seven such defects in two compositions, r²SCAN's search was repeated with about twice the starts and paths. Two, of F and Cl in an O's place, found lower starts and hadn't ended. Of the others' 14 lowest barriers, eight stayed within 0.05 eV, and six fell, by 3 to 23%, so a lower hop is often missed. Converged again in cells four times as large, in r²SCAN at the lower cutoff, 13 barriers moved by 0.06 eV (root mean square; 4% of their mean), and one of them by about 20%. Another, which moves 26 atoms, didn't converge there. At the same structures, 94 r²SCAN barriers, none of them O₂'s, differed in VASP by 0.05 eV (root mean square; 4% of their mean), and the oxide ion's by 9%. Against the RPA at the same structures, 131 barriers of F, Cl, N₂ and the oxide ion differed by 8% in r²SCAN, 4% in HSE06, 5% in DD-PBE0 and 14% in HISS (root mean squares, over their mean of 1.3 eV). These defects' prefactors weren't tested, and nor was the harmonic approximation.", "lab_check": "We know of no measured barrier or rate that is surely this defect's, so these values are unchecked.", "cell": {"atoms": "In24 Ga24 Zn24 O96", "side_Å": 13.13, "film's_density_g/cm³": 5.53}, "site": "cell 3, site 116, an O that was chosen at random, apart from its cell's others", "charges": [{"charge": "−1", "start": {"it_is": "a fluoride ion", "its_anions": [{"atom": "F", "its_metals_(and_how_many_O_each_has)": "Zn at 1.95 Å (3 O), Zn at 2.08 Å (3 O)", "Bader_charge_e": -0.8}]}, "search": "21 relaxations at neighbouring places, 22 NEBs and 21 saddles, some of which may be the same", "hops": [{"hop": "F moves to another place", "its_move_Å": 1.81, "its_metals": {"kept": "Zn", "lost": "Zn", "gained": "Zn"}, "saddles_on_the_way": 2, "film's_change": {"furthest_move": "F by 1.81 Å", "move_over_0.5_Å": "1 F, 3 Zn and 1 O", "bonds_broken": "2 Zn–O", "bonds_made": "4 Zn–O"}, "saddle": {"its_unstable_mode_moves_most": "F", "its_anions": [{"atom": "F", "its_metals_(and_how_many_O_each_has)": "Zn at 1.82 Å (3 O)", "Bader_charge_e": -0.77}], "atoms_within_3.5_Å_of_the_moving_F_xyz": "F 0.00 0.00 0.00; Zn 0.49 1.75 -0.06; O 1.28 1.61 -1.96; O -0.16 -1.38 -2.54; Ga 0.15 0.47 -2.89; O -1.51 2.66 0.17; O -2.05 -2.02 1.73; O -1.29 1.23 2.88", "imaginary_wavenumber_cm⁻¹": 41}, "end": {"it_is": "a fluoride ion", "its_anions": [{"atom": "F", "its_metals_(and_how_many_O_each_has)": "Zn at 1.90 Å (3 O), Zn at 2.03 Å (3 O)", "Bader_charge_e": -0.78}]}, "end_over_the_start_eV": {"r²SCAN": 0.41, "HSE06": 0.32, "DD-PBE0": 0.3, "HISS": 0.27, "HSE06, relaxed": 0.32}, "barrier_eV": {"r²SCAN": 0.62, "HSE06": 0.61, "DD-PBE0": 0.62, "HISS": 0.68, "HSE06, relaxed": 0.63}, "barrier's_range_across_methods": {"eV": 0.07, "percent_of_their_mean": 10}, "zero-point_change_eV": -0.01, "rates": {"100 °C": {"prefactor_THz": 8.2, "log10_of_the_rate_per_second": {"r²SCAN": 4.5, "HSE06": 4.7, "DD-PBE0": 4.5, "HISS": 3.8, "HSE06, relaxed": 4.4}, "range_in_decades": 0.9}, "250 °C": {"prefactor_THz": 8.6, "log10_of_the_rate_per_second": {"r²SCAN": 7.0, "HSE06": 7.0, "DD-PBE0": 6.9, "HISS": 6.4, "HSE06, relaxed": 6.9}, "range_in_decades": 0.6}, "400 °C": {"prefactor_THz": 8.7, "log10_of_the_rate_per_second": {"r²SCAN": 8.3, "HSE06": 8.4, "DD-PBE0": 8.3, "HISS": 7.9, "HSE06, relaxed": 8.2}, "range_in_decades": 0.5}}}, {"hop": "F moves to another place", "its_move_Å": 2.41, "its_metals": {"kept": "none", "lost": "Zn2", "gained": "InZn2"}, "saddles_on_the_way": 2, "at_the_highest": "a rearrangement on the way", "film's_change": {"furthest_move": "F by 2.41 Å", "move_over_0.5_Å": "1 F, 3 Zn, 3 O and 1 In", "bonds_broken": "1 In–O and 3 Zn–O", "bonds_made": "2 In–O and 3 Zn–O"}, "saddle": {"its_unstable_mode_moves_most": "Zn", "its_anions": [{"atom": "F", "its_metals_(and_how_many_O_each_has)": "Zn at 2.10 Å (4 O), In at 2.14 Å (5 O), Zn at 2.28 Å (4 O)", "Bader_charge_e": -0.78}], "moving_O's_metals": "Ga at 1.83 Å (4 O), Zn at 1.94 Å (4 O), Zn at 2.13 Å (4 O), Zn at 2.46 Å (3 O)", "atoms_within_3.5_Å_of_the_moving_O_xyz": "O 0.00 0.00 0.00; Ga -1.17 -0.50 1.32; Zn -0.57 0.43 -1.81; Zn 0.97 1.88 0.28; Zn 2.34 -0.30 -0.67; O 0.67 2.02 -1.75; O 2.74 1.04 0.45; O -2.19 0.85 2.02; O -2.13 -2.07 1.12; O -0.65 -0.94 3.11; O 0.41 -0.69 -3.25; O 0.48 2.87 1.82", "imaginary_wavenumber_cm⁻¹": 68}, "end": {"it_is": "a fluoride ion", "its_anions": [{"atom": "F", "its_metals_(and_how_many_O_each_has)": "In at 2.11 Å (4 O), Zn at 2.14 Å (4 O), Zn at 2.16 Å (3 O)", "Bader_charge_e": -0.78}]}, "end_over_the_start_eV": {"r²SCAN": 0.4, "HSE06": 0.55, "DD-PBE0": 0.54, "HISS": 0.56, "HSE06, relaxed": 0.56}, "barrier_eV": {"r²SCAN": 0.86, "HSE06": 1.05, "DD-PBE0": 1.08, "HISS": 1.26, "HSE06, relaxed": 1.05}, "barrier's_range_across_methods": {"eV": 0.39, "percent_of_their_mean": 37}, "zero-point_change_eV": -0.04, "rates": {"100 °C": {"prefactor_THz": 18.0, "log10_of_the_rate_per_second": {"r²SCAN": 1.6, "HSE06": -0.9, "DD-PBE0": -1.3, "HISS": -3.7, "HSE06, relaxed": -0.9}, "range_in_decades": 5.3}, "250 °C": {"prefactor_THz": 16.0, "log10_of_the_rate_per_second": {"r²SCAN": 4.9, "HSE06": 3.1, "DD-PBE0": 2.8, "HISS": 1.1, "HSE06, relaxed": 3.1}, "range_in_decades": 3.8}, "400 °C": {"prefactor_THz": 15.0, "log10_of_the_rate_per_second": {"r²SCAN": 6.7, "HSE06": 5.3, "DD-PBE0": 5.1, "HISS": 3.8, "HSE06, relaxed": 5.3}, "range_in_decades": 3.0}}}], "barriers_of_the_other_hops_that_were_found,_in_r²SCAN_at_the_lower_cutoff_eV": [0.88, 0.98, 1.06, 1.24, 2.21]}], "note_on_the_runs": "A run of rough relaxations has up to four, with the time of all and the steps of the longest.", "run_times": ["rough r²SCAN relaxations of a search, in our DFT code, 6 runs (169 atoms): 329 to 1,633 s each on 4 vCPUs (AMD EPYC, Intel Xeon).", "rough r²SCAN bands, with their saddles and descents, in our DFT code, 22 runs (169 atoms): 246 to 10,479 s each on 4 vCPUs (AMD EPYC, AMD EPYC 9755, Intel Xeon).", "r²SCAN saddle search and single point, in our DFT code, 2 runs (169 atoms): 308 to 462 s each on 8 vCPUs (AMD EPYC, AMD EPYC 9755).", "single points in HSE06, DD-PBE0, HISS, with the search for lower states, in our DFT code, 4 runs (169 atoms): 50 to 101 s each on one H100.", "HSE06 saddle search and single point, in our DFT code, 2 runs (169 atoms): 33 to 37 s each on one H100.", "r²SCAN relaxation and single point, in our DFT code, 2 runs (169 atoms): 216 to 699 s each on 8 vCPUs (Intel Xeon).", "HSE06 relaxation and single point, in our DFT code, 2 runs (169 atoms): 27 to 30 s each on one H100.", "the whole cell's rough r²SCAN force constants, by finite differences, in our DFT code, 3 runs (169 atoms): 223 to 271 s each on one H100."]}